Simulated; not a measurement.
{"formula": "SrPb3Se4", "space_group": "I4/mmm", "property": "band gap", "method": {"name": "HSE06, without phonons or spin–orbit coupling, but for the values that name the coupling", "program": "dft", "known_error": "In our tests on 56 compounds of Tl, Pb or Bi, HSE06 without spin–orbit coupling missed the measured gap by 0.5 eV on average, and was usually too wide."}, "notes": ["The change that spin–orbit coupling makes to the gap is from HSE06 made self-consistent with it.", "The gap with the coupling is the one to compare with measurement.", "In our tests on 16 gaps under 4 eV, HSE06 with the coupling was 0.2 eV narrower than measured on average, and it can be 1 eV narrower in an ionic crystal.", "Coordinates of k are in the reciprocal axes of the conventional cell.", "The remaining notes are on the crystal's structure and ground state.", "The ground state's two gaps alone don't show whether spin–orbit coupling has inverted the bands."], "caution": "Some of these results are doubtful; see the notes after them.", "structure": {"cell": {"a": 6.166, "c": 12.347}, "sites": [["Sr", "2a", 0, 0, 0], ["Pb", "2b", 0, 0, 0.5], ["Pb", "4d", 0, 0.5, 0.25], ["Se", "4c", 0, 0.5, 0], ["Se", "4e", 0, 0, 0.2509]], "relaxed_in": "r²SCAN+rVV10", "starting_structure": "a guess, made by putting other elements into another crystal's structure, and relaxing or resizing it with learned potentials"}, "values": {"band_gap_eV": 1.1, "gap_type": "direct", "valence_top_at": "zone-boundary point k = (0.5, 0.5, 0)", "conduction_bottom_at": "zone-boundary point k = (0.5, 0.5, 0)", "least_direct_gap_eV": 1.1, "band_gap_with_spin_orbit_eV": 0.34, "least_direct_gap_with_spin_orbit_eV": 0.34}, "ground_state": {"method": "r²SCAN+rVV10", "program": "dft", "energy_above_hull_meV_per_atom": 2, "band_gap_eV": 0.94, "band_gap_with_spin_orbit_eV": 0.21, "magnetic_order": "none"}, "notes_on_the_results": {"notes": ["In so narrow a gap the coupling may have inverted the bands, which this calculation doesn't check."]}, "run_times": {"this_property": ["HSE06 single point with band energies (8 atoms, 75 k-points, bands at 2 k-points): 31 s on 16 vCPUs (Intel Xeon).", "HSE06+SOC single point with band energies, 3 runs (8 atoms, 75 k-points): from 1.9 min (bands at 1 k-point) to 2.9 min (bands at 4 k-points) on 32 vCPUs (Intel Xeon), summing to 7.6 min.", "Together these used 4.2 vCPU-hours."]}}